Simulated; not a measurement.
{"reaction": "RhCl(PF3) + H2S → RhH(SH)Cl(PF3)", "what": "Oxidative addition in the gas: the metal inserts into the S–H bond of H2S.", "about": "One reaction of two uncharged molecules in the gas. The first is a precursor for atomic layer or chemical vapour deposition, a fragment of one or the product of its earlier exchanges, and the other a co-reactant, etchant, by-product or radical that it may meet. Such reactions run where doses overlap, and are only analogues of those on a surface. The reaction was listed by rule, so the same pair may react faster in another way, and its molecules may never have been made. Each is taken as a monomer, though some, such as BH3 and many of Al's, dimerise. Formulas show which atoms are joined, and no multiple bonds.", "method": {"program": "PySCF 2.15.1, in Gaussian basis sets with density fitting. Elements beyond Kr have scalar-relativistic core potentials, and lighter ones no relativity.", "search": "The learned potential OrbMol-v2 searched each molecule's shapes, conformers and spins. It sought the path from random guesses with the bonds half made, and by drawing the free molecules together, and followed each saddle down on both sides. Isomers of one complex are taken to interconvert freely.", "structures": "The lowest few forms of each molecule and the lowest path's saddles were relaxed in ωB97X-D3(BJ), in def2-TZVP with def2-SVP on C and H. So were that path's intermediates, and the reactants' complex and the deepest one where the potential binds them by over 34 kJ/mol, in one whole spin. That functional also gave the harmonic vibrations (by finite differences), the dipoles, the Mayer bond orders and the Hirshfeld charges, whose free atoms are spherical, spin-restricted Hartree–Fock ones.", "energies": "Single points on those structures in def2-TZVPD, with no counterpoise correction. ωB97M-V is the main method, and each molecule has the spin that is lowest in it. Open shells are unrestricted, and so is a singlet saddle, pair's complex or molecule with a partly filled d shell, where ωB97X-D3(BJ) finds that lower. Those states were tested for stability only in that functional, from which the others start. The d⁰ molecules of Cr, Ru and Os were tested too, unless a doubt says otherwise, but are taken as open shells only where all four functionals prefer that by 8 kJ/mol or more, since exact exchange favours it. Other singlet molecules are restricted and untested. r²SCAN has no exact exchange, and usually puts barriers too low. Spin–orbit coupling is left out, but for the levels of free O, OH and halogen atoms, which are from separate first-order PBE0 runs in our DFT code.", "CCSD(T)": "On restricted Hartree–Fock orbitals with a frozen core, in def2-TZVPP, plus MP2's change on going to def2-QZVPP. It isn't extrapolated to a complete basis. Transition metals' outer s and p shells, and the d shells of Ga to Br and In to I, are correlated in these valence bases with no counterpoise correction, which overbinds their saddles and complexes (by up to 26 kJ/mol, or 39%, in a few tests in MP2).", "thermal_terms": "Ideal gases at 1 bar, of rigid rotors with unscaled harmonic vibrations, each in one conformer. The entropy of modes under about 100 cm⁻¹ is damped by Grimme's formula. All the methods share these terms.", "rates": "Transition-state theory from the free reactants over each saddle, with Eckart's tunnelling. That is in series with their meeting, as hard spheres 5 Å across, and with the products' parting, by detailed balance with such a meeting (or for a single product, with its falling apart at kT/h). They're forward rates, in the limit of high pressure, with any complex in a steady state. An error of 10 kJ/mol changes one eightfold at 300 °C. The shared entropies' error can be tenfold too, and isn't in the spread."}, "known_errors": ["Against measurements on small molecules, ωB97M-V missed three of our five marks. Its reaction enthalpies are off by 7 kJ/mol on average (8%) in 27 cases with no transition metal, which passed, and by 20 (24%) in 14 with one, which missed. Its 16 rates of abstraction are off threefold on average, which passed. Its 12 other rates are off twentyfold, and their changes between like cases by 106%, which missed. The worst are its only two of transition metals: Ti(NMe2)4 with NH3 is ten million times too slow, for no known reason, and Fe(CO)4 with H2, which changes spin, 20,000 times too fast. Its 20 activation energies are off by 7 kJ/mol (42%), which missed. In that order CCSD(T), which lacks that Ti case, is off by 6%, 16%, elevenfold, eightfold and 21%. Four more cases have no calculated rate. Nearly all the rates are of silanes and germanes, and none is of Mo, W, Ru, Rh or Ir, nor of an exchange between centres, a silylation, an addition to an oxo or a transfer of O.", "In 47 random cases with a rate, most of them small, a separate search from other random starts gave one over ten times higher in 1 (2%), by 300,000 times, and over ten times lower in 2.", "DFT refines only the potential's lowest saddle for a stage, unless that fails. "], "molecules": {"RhCl(PF3)": {"spin": "triplet", "other_spins_over_it_kJ_mol": {"singlet, as one determinant that mixes spins (⟨S²⟩ is 0.83 in ωB97M-V), so the pure spin's gap can be twice this": {"ωB97M-V": 23.7, "PW6B95-D3(BJ)": 21.1, "PBE0-D3(BJ)": 24.2, "r²SCAN-D4": 28.0}}, "charges_e": ["Rh +0.35"], "dipole_D": 4.16, "symmetry_number": 3}, "H2S": {"spin": "singlet", "reacting_bonds": ["S–H 1.34 Å, order 0.99"], "charges_e": ["S -0.13"], "dipole_D": 1.16, "symmetry_number": 2}, "RhH(SH)Cl(PF3)": {"spin": "singlet", "reacting_bonds": ["Rh–S 2.28 Å, order 1.00", "Rh–H 1.50 Å, order 0.91"], "charges_e": ["Rh +0.31"], "dipole_D": 2.84, "symmetry_number": 1}}, "the_parted_bond_in_the_product": "S–H 2.67 Å, order 0.03", "reaction_enthalpy_at_298_K_kJ_mol": {"ωB97M-V": -96.3, "PW6B95-D3(BJ)": -106.3, "PBE0-D3(BJ)": -115.1, "r²SCAN-D4": -153.4, "CCSD(T)": -130.6, "range": "57.1 kJ/mol, 47% of their mean size", "signs": "agree"}, "of_which_zero_point_kJ_mol": 9.0, "reaction_entropy_at_298_K_J_mol_K": -154.6, "ωB97M-V_reaction_free_energy_at_1_bar_kJ_mol": {"100 °C": -38.4, "200 °C": -22.7, "300 °C": -7.3, "400 °C": 8.0}, "paths": [{"whole_spin": "singlet", "tries": 64, "path": "The lowest found. A lower one may exist.", "stages": [{"saddle_between": "an intermediate with both the old and the new bonds and the product, by descents in DFT", "imaginary_mode_cm-1": "439i", "enthalpy_over_the_free_reactants_at_298_K_kJ_mol": {"ωB97M-V": -76.2, "PW6B95-D3(BJ)": -91.0, "PBE0-D3(BJ)": -99.6, "r²SCAN-D4": -133.7, "CCSD(T)": -117.0, "range": "57.5 kJ/mol, 56% of their mean size", "signs": "agree"}, "of_which_zero_point_kJ_mol": 4.4, "entropy_at_298_K_J_mol_K": -159.8, "parting": ["S–H 1.70 Å, order 0.42"], "forming": ["Rh–S 2.31 Å, order 0.82", "Rh–H 1.59 Å, order 0.58"], "charge_on_the_first_reactants_atoms_e": 0.05, "structure_Å": "Rh 0.00 0.00 0.00; Cl -1.08 1.14 1.63; F 1.33 2.79 -0.30; P 0.37 1.79 -0.98; F -0.82 2.71 -1.29; F 1.02 1.73 -2.39; S 1.24 -1.43 -1.31; H 1.41 -0.84 -2.51; H -0.30 -0.74 -1.38"}]}, {"whole_spin": "triplet", "tries": 192, "path": "The lowest found. A lower one may exist.", "stages": [{"saddle_between": "the reactants' complex and the product, by descents in DFT", "imaginary_mode_cm-1": "586i", "enthalpy_over_the_free_reactants_at_298_K_kJ_mol": {"ωB97M-V": 20.3, "PW6B95-D3(BJ)": 11.2, "PBE0-D3(BJ)": 1.6, "r²SCAN-D4": -22.0, "CCSD(T)": 8.1, "range": "42.3 kJ/mol, 335% of their mean size", "signs": "differ"}, "of_which_zero_point_kJ_mol": -1.4, "entropy_at_298_K_J_mol_K": -134.3, "parting": ["S–H 1.82 Å, order 0.33"], "forming": ["Rh–S 2.32 Å, order 0.83", "Rh–H 1.62 Å, order 0.60"], "charge_on_the_first_reactants_atoms_e": 0.03, "spin_on_them": 1.65, "structure_Å": "Rh 0.00 0.00 0.00; Cl 1.64 -1.23 1.16; F 2.81 1.64 -0.05; P 1.80 0.91 -0.97; F 2.75 -0.02 -1.75; F 1.61 2.02 -2.05; S -2.31 0.10 0.16; H -2.64 -0.58 -0.95; H -1.03 0.96 -0.81"}], "lowest_complexes_found": [{"what": "the reactants' complex", "enthalpy_over_the_free_reactants_at_298_K_kJ_mol": {"ωB97M-V": -66.3, "PW6B95-D3(BJ)": -67.1, "PBE0-D3(BJ)": -72.9, "r²SCAN-D4": -80.9, "range": "14.6 kJ/mol, 20% of their mean size", "signs": "agree"}, "entropy_at_298_K_J_mol_K": -122.4, "parting": ["S–H 1.34 Å, order 0.95"], "forming": ["Rh–S 2.51 Å, order 0.51", "Rh–H 2.93 Å, order 0.00"], "charge_on_the_first_reactants_atoms_e": -0.2, "spin_on_them": 1.88}]}], "rates": {"whole_spin": "singlet", "°C": [100, 200, 300, 400], "log10_rate_constant_cm3_per_molecule_and_s": {"ωB97M-V": [-9.4, -9.3, -9.3, -9.3], "PW6B95-D3(BJ)": [-9.4, -9.3, -9.3, -9.3], "PBE0-D3(BJ)": [-9.4, -9.3, -9.3, -9.3], "r²SCAN-D4": [-9.4, -9.3, -9.3, -9.3], "CCSD(T)": [-9.4, -9.3, -9.3, -9.3], "range": [0.0, 0.0, 0.0, 0.0]}, "ωB97M-V_log10_chance_per_collision": [0.0, 0.0, 0.0, -0.1], "ωB97M-V_limited_at_300_°C_by": "the reactants' meeting, so this is only a ceiling, and the need to line up can make the real rate far lower", "ωB97M-V_tunnelling_factor_at_the_highest_saddle": [1.0, 1.0, 1.0, 1.0]}, "doubts": ["A single product has to lose its energy in collisions, so at a reactor's low pressure the rate can be far lower, or the product may fall apart in another way.", "Some of these results are doubtful; see the notes after them."], "notes_on_the_results": {"doubts": ["In DFT the singlet path stops at an intermediate, and the rest of the way wasn't followed, so a higher saddle may have been missed.", "The rate is the singlet path's, which the reactants in their lowest spins can reach only by a change of spin. That crossing wasn't calculated, and can make it far slower.", "The triplet path, which the reactants enter with no crossing, gives a log10 rate constant of -15.0 at 300 °C in ωB97M-V, which is what would remain if they never crossed on the way in.", "Its highest saddle lies below the free reactants in electronic energy, where transition-state theory overstates the rate. No barrier was sought on the way into the complex before it."]}, "run_times": ["search over shapes, conformers and spins, with the learned potential OrbMol-v2, 3 runs (3 to 9 atoms): 6 to 37 s each on 4 vCPUs (AMD EPYC, Intel Xeon).", "ωB97X-D3(BJ) relaxations and vibrations, and single points in four functionals, in PySCF, 2 runs (6 to 9 atoms): 1,642 to 2,925 s each on 16 vCPUs (AMD EPYC, Intel Xeon).", "ωB97X-D3(BJ) relaxations and vibrations, and single points in four functionals, in PySCF (3 atoms): 7 s on 4 vCPUs (Intel Xeon).", "search for a reaction's path, with the learned potential OrbMol-v2, 3 runs (9 atoms): 84 to 260 s each on 16 vCPUs (AMD EPYC, Intel Xeon).", "ωB97X-D3(BJ) saddle search and vibrations, and single points in four functionals, in PySCF, 2 runs (9 atoms): 2,629 to 3,585 s each on 8 vCPUs (AMD EPYC, Intel Xeon).", "CCSD(T) in a triple-zeta basis, and MP2 in that and a quadruple-zeta one, in PySCF, 3 runs (6 to 9 atoms): 1,343 to 3,817 s each on 16 vCPUs (AMD EPYC).", "ωB97X-D3(BJ) relaxation of a complex, its vibrations, and single points in four functionals, in PySCF (9 atoms): 1,917 s on 8 vCPUs (Intel Xeon).", "CCSD(T) in a triple-zeta basis, and MP2 in that and a quadruple-zeta one, in PySCF (9 atoms): 20,709 s on 32 vCPUs (AMD EPYC).", "CCSD(T) in a triple-zeta basis, and MP2 in that and a quadruple-zeta one, in PySCF (3 atoms): 4 s on 4 vCPUs (AMD EPYC)."]}